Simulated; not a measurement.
{"formula": "ScCo6Si4", "space_group": "P-6m2", "property": "Bader charges", "method": {"name": "r²SCAN, with Bader's analysis of the density", "program": "our DFT code", "known_error": "In our tests on over 100 crystals, our DFT code's and VASP's mean charges of an element differed by 0.01 e in the median, and by about 0.3 e at most, in perchlorates, where our DFT code's match a calculation with all the electrons."}, "notes": ["Sites are numbered by element in the order of the structure's list, and are given only where an element's atoms differ by 0.05 e or more.", "A Bader charge is not an oxidation state: in a salt it's usually smaller, and in an alloy it also counts how the atoms share the space.", "Our own script averages the atoms' charges, and gives any maximum of the density on a bond between two like atoms of a non-metal or metalloid to those atoms.", "Electrons between the atoms, as in an electride, count as an atom's unless the density has a maximum there.", "The remaining notes are on the crystal's structure and ground state.", "r²SCAN can give a metal moments that are too large, or that the real one lacks, and can choose the wrong order."], "structure": {"cell": {"a": 6.505, "c": 3.519}, "sites": [["Sc", "1a", 0, 0, 0], ["Co", "3j", 0.5345, 0.4655, 0], ["Co", "3k", 0.2036, 0.7964, 0.5], ["Si", "1c", "1/3", "2/3", 0], ["Si", "3k", 0.8034, 0.1966, 0.5]], "relaxed_in": "r²SCAN", "starting_structure": "a guess, made by putting other elements into another crystal's structure, and relaxing or resizing it with learned potentials"}, "values": {"mean_charges_e": {"Sc": 1.64, "Co": -0.44, "Si": 0.25}, "charges_of_unlike_sites_e": {"Co1": -0.41, "Co2": -0.48, "Si1": 0.45, "Si2": 0.19}, "mean_basin_volumes_Å3": {"Sc": 10.4, "Co": 12.0, "Si": 11.6}}, "ground_state": {"method": "r²SCAN", "program": "our DFT code", "energy_above_hull_meV_per_atom": 0, "magnetic_order": "ferrimagnetic"}, "run_times": {"this_property": ["Our DFT code, r²SCAN single point with Bader charges (22 atoms, 512 k-points, spin-polarised): 7.2 min on 16 vCPUs (AMD EPYC)."]}}